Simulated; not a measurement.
{"formula": "MnAsTe", "space_group": "P2_1/c", "property": "band gap", "method": {"name": "HSE06, without phonons or spin–orbit coupling", "program": "dft", "known_error": "In our tests HSE06 and r²SCAN disagreed on which magnets are half-metals, as on Co₂MnSi and Co₂FeSi, and we have no test of one spin's gap against measurement."}, "notes": ["HSE06 exaggerates a metal's splitting of the spins, and can make a half-metal of one that really has no such gap, or no moments.", "The calculation keeps the crystal's symmetry, so it could miss a gap that needs orbitals or charges to order, or atoms to pair.", "The remaining notes are on the crystal's structure and ground state.", "r²SCAN can give a metal moments that are too large, or that the real one lacks, and can choose the wrong order.", "r²SCAN's large moments on Mn made several metals' volumes over 5% too large in our tests."], "structure": {"cell": {"a": 6.699, "b": 6.629, "c": 6.697, "beta": 106.04}, "sites": [["Mn", "4e", 0.231, 0.0146, 0.2407], ["As", "4e", 0.1438, 0.1271, 0.854], ["Te", "4e", 0.3386, 0.6135, 0.1631]], "relaxed_in": "r²SCAN", "starting_structure": "a guess, made by putting other elements into another crystal's structure, and relaxing or resizing it with learned potentials"}, "values": {"band_gap_eV": 0.0, "gap_of_one_spin_eV": 1.27}, "ground_state": {"method": "r²SCAN", "program": "dft", "energy_above_hull_meV_per_atom": 102, "band_gap_eV": 0.0, "band_gap_with_spin_orbit_eV": 0.0, "magnetic_order": "ferromagnetic"}, "notes_on_the_results": {"notes": ["It is a half-metal in HSE06: the minority spin has a gap of 1.27 eV, with the Fermi level about 0.4 eV above the gap's lower edge.", "In r²SCAN it is a half-metal too."]}, "run_times": {"this_property": ["HSE06 single point with band energies, 2 runs (12 atoms, 48 k-points, bands at 11 k-points, spin-polarised): 63 s to 3.1 min each on 16 vCPUs.", "PBEsol+U single point, 2 runs (12 atoms, 12 k-points, spin-polarised): 14 to 15 s each on 4 vCPUs (Intel Xeon).", "PBEsol+U search for the lowest filling of the orbitals (12 atoms, 12 k-points, spin-polarised, light settings): 12 s on 4 vCPUs (Intel Xeon).", "Together these used 69 vCPU-minutes."]}}